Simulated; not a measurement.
{"property": "binding of a point defect to a dislocation", "host": "Zr", "host_structure": "hcp", "dislocation": "prismatic ⟨a⟩ edge dislocation", "burgers_vector": "1/3⟨11-20⟩, 3.18 Å long", "line": "[0001]", "glide_plane": "{1-100}", "defect": "Au in place of Zr", "series": ["Substitutes for Zr, and its vacancy, at the prismatic ⟨a⟩ edge dislocation in Zr, by defect", "Au in place of Zr at the dislocations of Zr, by dislocation", "Substitutional Au at the prismatic ⟨a⟩ edge dislocation in hcp elements, by host"], "definition": "The defect's energy in the perfect crystal less that at its best place found at the core, each over the same cell without it, so that a positive value means attraction. The defect is defined by the atoms added and removed, and may take any shape.", "cell": "A periodic cell of 648 atoms, 10.2 Å long along the line, has two straight dislocations of opposite sign. Each lies 25 Å from the nearest other, and the cell was strained to cancel its mean normal stresses across the line, which leaves shear stresses of up to 0.1 GPa. Like dislocations repeat every 43 Å on a glide plane, which makes a split or spread core narrower than a lone one. One dislocation takes the defect.", "method": "Plane-wave PAW DFT in our DFT code, at 0 K, with no vibrations or spin–orbit coupling. Every run has a cutoff of 330 eV (the middle of its fade, and below the program's default for many elements) and Gaussian smearing of 0.25 eV. PBEsol relaxed the structures, at its own lattice. The values in r²SCAN and RPBE are single points on those, scaled to each one's own volume. Each supercell's energy follows our DFT code's search for lower electronic states, magnetic ones included. The reference is a perfect supercell of 256 atoms with the same length along the line. Forces are under 0.02 eV/Å, with the atoms over 13 Å across the line from the defect held, on a 1×1×2 k-mesh that is shifted by a quarter step. Half-shifted meshes of 2×2×6 and 3×3×6 in the two cells, run from the same moments with no new search, change PBEsol's binding by +0.01 eV, which is added to each method's value. They also decide between places within 0.08 eV.", "search": "At the core the learned potential PET-MAD made 47 relaxations, from unlike sites and from random leaps. DFT relaxed 4 structures: the lowest of those and some sites picked for their strain or bonding. The perfect crystal was searched likewise, with 1 in DFT.", "known_errors": "This kind of calculation narrowly missed its check against measurements. r²SCAN gave 9 of 13 bindings within a factor of 1.5 (median error 18%), while H in Al, N in Fe, O in Ta and Ag in Al were 36 to 70% too weak. Differences between like cases had 13 of 16 signs right, but a median error of 53%, where 50% was allowed. That covers only the hosts Al, Fe, Ni, Cu, Ag, Ta and W. In a test with embedded-atom potentials, this cell bound a vacancy 27% more strongly in Mg and 57% more strongly in Zr than a cell over twice as wide. In 5 DFT repeats, a line at least half as long again changed the binding by 0.015 eV (3%) on average. In 11 random cases, a search twice as wide and from another seed changed none by over 0.03 eV (3%). On nine bindings in Al, Cu, Mo and W, eight of them in smaller cells, r²SCAN in VASP differed by 0.012 eV (2%) on average, and by at most 0.035 eV (9%). On 27 in Al, Nb and Ta it differed by 0.029 eV (4%) on average, and most for Fe, whose moments differed too: by 0.12 eV (14%) in Ta, and by 0.23 eV in Nb, where our DFT code found no binding. In 58 tests of r²SCAN, PBEsol and RPBE on small cells, these settings gave forces within 0.5% of those at 600 eV with the default cores.", "binding_energy_eV": {"PBEsol": 0.66, "r²SCAN": 0.9, "RPBE": 0.78}, "agreement": "All find attraction. They span 0.24 eV, or 31% of their mean size.", "by_place": {"about": "PBEsol's binding at each unlike place that it relaxed, on the relaxations' mesh, plus the finer meshes' change of the best place's binding. So the other rows can be 0.1 eV off.", "columns": ["x from the core's middle (Å)", "y", "the clean site's volume (% over the crystal's)", "nearest atoms", "binding (eV)"], "rows": [[1.0, -1.3, -4.2, "11 Zr at 2.79–3.34 Å", 0.66], [-2.0, -1.3, -4.0, "11 Zr at 2.79–3.35 Å", 0.64], [19.2, 3.0, 0.0, "12 Zr at 3.08–3.20 Å", 0.05, "between the dislocations"], [1.2, 1.8, 9.0, "9 Zr at 2.80–3.37 Å", -0.61]]}, "structures_in_PBEsol": {"about": "Of the main states. Atoms are given in Å from the guest, with z along the line, and at the core y normal to {1-100}. The crystal's nearest neighbours are 3.17 Å apart. A Löwdin charge depends on its basis, and suits only a comparison of the two places.", "clean_core": {"atoms_unlike_the_crystal's_by_common_neighbour_analysis_in_5.12_ang_of_line": {"other": 16}}, "at_the_core": {"ang_from_the_core's_middle": 1.6, "side": "the extra half-plane's (compressed)", "clean_site's_Voronoi_volume_percent_over_the_crystal's": -4.2, "nearest_atoms": "11 Zr at 2.79–3.34 Å", "ang_off_its_site": 0.19, "host_atoms_that_moved_over_0.3_bonds": 0, "Lowdin_charge_e": 0.57, "moment_added_to_the_cell_muB": 0.0, "atoms": ["Au 0.00 0.00 0.00", "Zr 2.78 -0.15 0.00", "Zr -2.78 -0.20 0.00", "Zr 0.08 2.79 0.00", "Zr 0.01 -1.64 2.39", "Zr 0.01 -1.63 -2.39", "Zr -1.49 1.11 -2.61", "Zr -1.49 1.11 2.61", "Zr 1.48 1.12 2.64", "Zr 1.48 1.12 -2.64", "Zr 1.56 -2.94 0.00", "Zr -1.52 -2.97 0.00", "Zr -3.25 2.84 0.00", "Zr -2.99 -1.81 2.57", "Zr -2.99 -1.81 -2.57", "Zr 3.00 -1.81 2.57", "Zr 3.00 -1.81 -2.57", "Zr 3.44 2.87 0.00"]}, "in_the_perfect_crystal": {"nearest_atoms": "12 Zr at 3.10–3.13 Å", "ang_off_its_site": 0.0, "host_atoms_that_moved_over_0.3_bonds": 0, "Lowdin_charge_e": 0.52, "moment_added_to_the_cell_muB": 0.0, "atoms": ["Au 0.00 0.00 0.00", "Zr 1.55 -0.90 2.52", "Zr 0.00 1.79 -2.53", "Zr 0.00 1.79 2.53", "Zr -1.55 -0.90 -2.53", "Zr 1.55 -0.90 -2.53", "Zr -1.55 -0.90 2.53", "Zr 3.13 0.05 0.00", "Zr -3.13 0.05 0.00", "Zr -1.52 -2.73 0.00", "Zr 1.61 2.69 0.00", "Zr 1.52 -2.73 0.00", "Zr -1.61 2.69 0.00", "Zr 3.20 1.85 2.58", "Zr 3.20 1.85 -2.58", "Zr -3.20 1.85 -2.58", "Zr 0.00 -3.70 2.58", "Zr 0.00 -3.70 -2.58", "Zr -3.20 1.85 2.58"]}}, "run_times": ["PBEsol relaxation of the host alone in the dipole's cell, with a search for lower electronic states, in our DFT code (648 atoms): 279 s on one H100.", "a search of a defect's sites and shapes, with the learned potential PET-MAD, 2 runs (256 to 648 atoms): 62 to 104 s each on 16 vCPUs (Intel Xeon).", "PBEsol relaxation of the defect in the dipole's cell, with a search for lower electronic states, in our DFT code, 4 runs (648 atoms): 216 to 227 s each on one H100.", "PBEsol single point of the host alone in the dipole's cell, on a finer mesh, in our DFT code (648 atoms): 116 s on one H100.", "PBEsol single point of the defect in the dipole's cell, on a finer mesh, in our DFT code, 2 runs (648 atoms): 139 to 141 s each on one H100.", "r²SCAN single point of the defect in the dipole's cell, with a search for lower electronic states, in our DFT code (648 atoms): 455 s on one H100.", "r²SCAN single point of the host alone in the dipole's cell, with a search for lower electronic states, in our DFT code (648 atoms): 447 s on one H100.", "RPBE single point of the defect in the dipole's cell, with a search for lower electronic states, in our DFT code (648 atoms): 207 s on one H100.", "RPBE single point of the host alone in the dipole's cell, with a search for lower electronic states, in our DFT code (648 atoms): 210 s on one H100.", "PBEsol relaxation of the host alone in the perfect supercell, with a search for lower electronic states, in our DFT code (256 atoms): 39 s on one H100.", "PBEsol relaxation of the defect in the perfect supercell, with a search for lower electronic states, in our DFT code (256 atoms): 43 s on one H100.", "PBEsol single point of the host alone in the perfect supercell, on a finer mesh, in our DFT code (256 atoms): 26 s on one H100.", "PBEsol single point of the defect in the perfect supercell, on a finer mesh, in our DFT code (256 atoms): 30 s on one H100.", "r²SCAN single point of the defect in the perfect supercell, with a search for lower electronic states, in our DFT code (256 atoms): 72 s on one H100.", "r²SCAN single point of the host alone in the perfect supercell, with a search for lower electronic states, in our DFT code (256 atoms): 64 s on one H100.", "RPBE single point of the defect in the perfect supercell, with a search for lower electronic states, in our DFT code (256 atoms): 40 s on one H100.", "RPBE single point of the host alone in the perfect supercell, with a search for lower electronic states, in our DFT code (256 atoms): 40 s on one H100."]}